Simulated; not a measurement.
{"material": "amorphous Al₆₁Si₃₉ oxide", "family": "silicate, aluminate and oxynitride glasses", "design": {"Al": 61, "Mg": 0, "Sr": 0, "La": 0, "Y": 0, "Sc": 0, "Ta": 0, "Ti": 0, "nitrogen": 0}, "nominal_atomic_percent": {"Al": 22.64, "Si": 14.47, "O": 62.89}, "method": "One small cell of this glass, which a learned potential quenched from the melt. r²SCAN in the DFT code relaxed the atoms without spin, in a cell whose volume the potential had set, and HSE06 was run on the result. A gap lies between a cell's highest filled and lowest empty levels at Γ, so tail and defect states count. The formation energy is from the elements' crystals and O₂ and N₂ molecules, with no correction. The quench is many orders of magnitude faster than any real melt's, and the glass has no hydrogen or pores, so a deposited film may be denser or lighter. This composition may crystallise or unmix when it is really melted.", "check_against_measurements": "None of these values has been checked against measurements.", "atoms_in_the_cell": {"Al": 18, "O": 49, "Si": 11}, "shows_crystalline_order": false, "formation_energy_ev_per_atom": -3.019, "r2scan_gap_ev": 4.042, "hse06_gap_ev": 5.141, "relaxation": {"converged": true, "steps": 8, "energy_change_ev": -0.107, "largest_force_left_ev_per_angstrom": 0.034}, "structure_from_the_learned_potential": {"cubic_cell_side_angstrom": 10.004, "positions_angstrom": {"Al": [[7.612, 2.301, 4.588], [5.351, 5.465, 6.008], [7.947, 5.215, 4.153], [3.0, 1.48, 2.942], [0.733, 1.82, 0.768], [5.684, 4.85, 9.462], [5.023, 3.829, 3.36], [0.191, 0.655, 8.053], [3.974, 5.98, 1.204], [3.377, 6.512, 3.765], [1.618, 3.454, 8.267], [4.739, 2.308, 5.591], [9.909, 2.598, 3.245], [6.992, 5.553, 1.507], [3.76, 2.78, 0.443], [9.614, 0.131, 5.296], [7.477, 8.946, 7.495], [7.892, 2.596, 0.558]], "O": [[1.678, 9.853, 7.858], [8.875, 1.187, 4.078], [7.124, 5.667, 5.693], [9.162, 6.326, 3.941], [3.246, 1.813, 4.691], [8.239, 8.694, 0.417], [8.487, 3.614, 3.812], [2.518, 3.011, 6.821], [5.909, 2.334, 4.192], [1.388, 5.109, 8.527], [4.558, 6.825, 5.187], [6.865, 4.058, 0.549], [4.836, 1.767, 9.575], [1.752, 6.839, 4.024], [6.605, 9.881, 8.866], [5.196, 1.393, 6.975], [6.463, 5.066, 3.131], [4.669, 4.089, 5.263], [7.794, 2.649, 6.263], [8.871, 9.942, 6.987], [9.959, 0.71, 9.757], [3.847, 5.1, 2.827], [9.427, 2.861, 1.432], [4.079, 7.452, 2.432], [0.087, 2.557, 7.798], [5.971, 5.367, 7.763], [8.592, 4.706, 7.698], [1.333, 1.653, 2.428], [7.923, 7.292, 7.805], [6.184, 8.659, 6.373], [8.498, 6.24, 1.199], [0.287, 7.335, 9.539], [1.062, 3.278, 4.445], [3.499, 0.006, 2.27], [7.757, 2.439, 8.842], [2.517, 7.381, 7.972], [4.079, 2.681, 2.197], [5.24, 9.105, 3.993], [0.967, 1.062, 5.795], [7.258, 1.135, 1.211], [4.106, 4.419, 9.989], [9.97, 8.623, 4.697], [0.187, 7.978, 2.149], [3.515, 8.977, 6.078], [2.558, 6.527, 0.457], [4.16, 9.43, 8.517], [5.803, 9.032, 1.33], [5.662, 6.256, 0.578], [2.064, 2.626, 9.84]], "Si": [[5.138, 0.709, 8.429], [9.342, 7.559, 0.829], [4.668, 8.96, 2.453], [4.915, 8.486, 5.445], [8.515, 3.064, 7.612], [1.844, 2.358, 5.488], [7.027, 9.722, 0.545], [2.907, 8.906, 7.618], [7.571, 5.855, 7.297], [0.288, 7.425, 3.702], [1.678, 6.559, 9.136]]}}, "structure_relaxed_by_dft": {"cubic_cell_side_angstrom": 10.004, "positions_angstrom": {"Al": [[7.624, 2.309, 4.562], [5.353, 5.459, 5.998], [7.963, 5.224, 4.131], [2.988, 1.469, 2.939], [0.714, 1.787, 0.739], [5.681, 4.817, 9.46], [5.022, 3.831, 3.339], [0.214, 0.676, 7.968], [3.973, 5.989, 1.19], [3.388, 6.5, 3.753], [1.615, 3.451, 8.28], [4.726, 2.29, 5.585], [9.913, 2.597, 3.221], [6.988, 5.574, 1.489], [3.746, 2.773, 0.433], [9.612, 0.123, 5.283], [7.475, 8.954, 7.503], [7.924, 2.602, 0.51]], "O": [[1.681, 9.809, 7.968], [8.886, 1.19, 4.075], [7.126, 5.678, 5.689], [9.167, 6.351, 3.962], [3.216, 1.766, 4.709], [8.27, 8.709, 0.457], [8.483, 3.62, 3.772], [2.534, 2.985, 6.84], [5.904, 2.339, 4.185], [1.386, 5.1, 8.547], [4.559, 6.825, 5.188], [6.861, 4.057, 0.564], [4.836, 1.781, 9.551], [1.769, 6.799, 4.028], [6.618, 9.889, 8.877], [5.21, 1.375, 6.962], [6.466, 5.085, 3.121], [4.652, 4.084, 5.264], [7.81, 2.693, 6.228], [8.846, 9.942, 6.955], [9.872, 0.794, 9.664], [3.856, 5.096, 2.808], [9.442, 2.862, 1.416], [4.098, 7.457, 2.433], [0.084, 2.607, 7.775], [5.968, 5.354, 7.753], [8.606, 4.74, 7.697], [1.32, 1.623, 2.412], [7.902, 7.297, 7.824], [6.177, 8.662, 6.376], [8.503, 6.237, 1.196], [0.286, 7.329, 9.534], [1.04, 3.225, 4.47], [3.5, 0.011, 2.231], [7.711, 2.504, 8.794], [2.56, 7.347, 8.025], [4.065, 2.676, 2.191], [5.179, 9.142, 4.024], [0.926, 1.054, 5.926], [7.27, 1.162, 1.192], [4.092, 4.411, 9.968], [0.06, 8.642, 4.689], [0.22, 7.952, 2.146], [3.489, 8.959, 6.12], [2.515, 6.519, 0.516], [4.173, 9.425, 8.538], [5.846, 9.041, 1.38], [5.651, 6.246, 0.549], [2.063, 2.59, 9.833]], "Si": [[5.144, 0.702, 8.432], [9.361, 7.552, 0.838], [4.663, 8.974, 2.465], [4.888, 8.494, 5.472], [8.526, 3.099, 7.586], [1.823, 2.331, 5.531], [7.055, 9.734, 0.562], [2.904, 8.885, 7.668], [7.573, 5.867, 7.288], [0.322, 7.426, 3.699], [1.675, 6.549, 9.169]]}}, "run_times": ["a learned potential's quench at 7 K/ps in LAMMPS, 4 melts to a run, 4 runs (399 to 404 atoms): 2,974 to 3,330 s each on 4 vCPUs (Intel Xeon).", "a learned potential's quench of 6 small cells in LAMMPS (81 atoms): 166 s on 4 vCPUs (Intel Xeon).", "r²SCAN relaxation, 6 runs (78 to 81 atoms): 19 to 25 s each on 16 vCPUs (AMD EPYC).", "r²SCAN single point, 6 runs (78 to 81 atoms): 7 to 9 s each on 16 vCPUs (AMD EPYC).", "HSE06 single point, 6 runs (78 to 81 atoms): 13 to 23 s each on 16 vCPUs (AMD EPYC, Intel Xeon)."]}